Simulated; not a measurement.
{"series": "Adsorption of the methylaluminium chlorides on α-quartz SiO₂(0001) with 9.7 F per nm², beyond DFT", "what_changes": "the number of Cl", "about": "These values are gathered from the members' own records, and the series may have further members that aren't given here. A pair of members is compared in the methods that have both. The methods disagree on it if two put it in opposite orders, each by more than any stated margin, and it's otherwise too close to tell if one is within that margin. Signs are counted likewise. A percentage is null where the mean size is within the margin. Agreement between methods doesn't show that they're right.", "quantities": [{"quantity": "adsorption energy, in eV", "methods_and_checks": ["Plane-wave PAW DFT, with one adsorbate in a periodic slab's cell. A learned potential proposed the poses, r²SCAN+rVV10 relaxed the best, and the other functionals took its lowest structure, which they relaxed again on metals and left as it was elsewhere, so another form may be lower in them. Each value is for the lowest structure found in which the adsorbate stays whole, counted from the clean slab and the free adsorbate, and is negative for binding. A member that reacted in every start, or in effect in its lowest structure, is missing. Reactions weren't searched for and no barrier was calculated, so a member with no remark on a lower product may be only metastable too. Members can also differ in their cell, as each one's coverage shows, and unlike surfaces in their slab's thickness and in how fully they're ended. The methods beyond DFT are single points on r²SCAN+rVV10's structures. The RPA takes the whole slab and PBEsol's orbitals, and rSE adds renormalised single excitations. A CCSD(T)-corrected value is RPA+rSE's on the slab, or failing that r²SCAN+rVV10's, plus CCSD(T)'s difference from it on a capped cluster."], "members": [{"member": "AlMe3", "note": "0.7 per nm²; Al partly bonded to the surface's F at 2.19 Å; counted from the monomer, though its vapour can be largely dimers; the search also met a lower product of a reaction, at -1.39 eV in r²SCAN+rVV10; in r²SCAN+rVV10 its class is unchecked against measurements; in CCSD(T) its class is unchecked against measurements", "CCSD(T)-corrected": -0.37, "RPA+rSE": -0.39, "RPA": -0.3, "r²SCAN+rVV10": -0.46, "rev-vdW-DF2": -0.36, "RPBE-D3": -0.33, "HSE06-D3": -0.46, "ωB97M-V": -0.45}, {"member": "AlMe2Cl", "note": "0.7 per nm²; Al bonded to the surface's F at 2.11 Å; counted from the monomer, though its vapour can be largely dimers; the search also met a lower product of a reaction, at -1.32 eV in r²SCAN+rVV10; in r²SCAN+rVV10 its class is unchecked against measurements; in CCSD(T) its class is unchecked against measurements", "CCSD(T)-corrected": -0.47, "RPA+rSE": -0.47, "RPA": -0.37, "r²SCAN+rVV10": -0.56, "rev-vdW-DF2": -0.42, "RPBE-D3": -0.36, "HSE06-D3": -0.55, "ωB97M-V": -0.55}, {"member": "AlCl3", "note": "0.7 per nm²; Al bonded to the surface's F at 1.96 Å; counted from the monomer, though its vapour can be largely dimers; in r²SCAN+rVV10 its class is unchecked against measurements; in CCSD(T) its class is unchecked against measurements", "CCSD(T)-corrected": -0.6, "RPA+rSE": -0.59, "RPA": -0.49, "r²SCAN+rVV10": -0.69, "rev-vdW-DF2": -0.51, "RPBE-D3": -0.44, "HSE06-D3": -0.69, "ωB97M-V": -0.68}], "agreement": {"margin": 0.05, "all methods": {"on_each_member's_sign": {"agree": 3, "disagree": 0}, "on_each_pair's_order": {"agree": 2, "disagree": 0, "too_close_to_tell": 1}}, "RPA+rSE against CCSD(T)-corrected": {"on_each_member's_sign": {"agree": 3, "disagree": 0}, "on_each_pair's_order": {"agree": 3, "disagree": 0}, "mean_difference": -0.00333, "mean_absolute_difference_as_percent_of_the_mean_size": 2.1, "mean_absolute_difference_in_changes_between_members_as_percent_of_their_mean_size": 13.0}, "RPA against CCSD(T)-corrected": {"on_each_member's_sign": {"agree": 3, "disagree": 0}, "on_each_pair's_order": {"agree": 3, "disagree": 0}, "mean_difference": 0.0933, "mean_absolute_difference_as_percent_of_the_mean_size": 19.4, "mean_absolute_difference_in_changes_between_members_as_percent_of_their_mean_size": 17.4}, "r²SCAN+rVV10 against CCSD(T)-corrected": {"on_each_member's_sign": {"agree": 3, "disagree": 0}, "on_each_pair's_order": {"agree": 3, "disagree": 0}, "mean_difference": -0.09, "mean_absolute_difference_as_percent_of_the_mean_size": 18.8, "mean_absolute_difference_in_changes_between_members_as_percent_of_their_mean_size": 0.0}, "rev-vdW-DF2 against CCSD(T)-corrected": {"on_each_member's_sign": {"agree": 3, "disagree": 0}, "on_each_pair's_order": {"agree": 3, "disagree": 0}, "mean_difference": 0.05, "mean_absolute_difference_as_percent_of_the_mean_size": 10.4, "mean_absolute_difference_in_changes_between_members_as_percent_of_their_mean_size": 34.8}, "RPBE-D3 against CCSD(T)-corrected": {"on_each_member's_sign": {"agree": 3, "disagree": 0}, "on_each_pair's_order": {"agree": 2, "disagree": 0, "too_close_to_tell": 1}, "mean_difference": 0.103, "mean_absolute_difference_as_percent_of_the_mean_size": 21.5, "mean_absolute_difference_in_changes_between_members_as_percent_of_their_mean_size": 52.2}, "HSE06-D3 against CCSD(T)-corrected": {"on_each_member's_sign": {"agree": 3, "disagree": 0}, "on_each_pair's_order": {"agree": 3, "disagree": 0}, "mean_difference": -0.0867, "mean_absolute_difference_as_percent_of_the_mean_size": 18.1, "mean_absolute_difference_in_changes_between_members_as_percent_of_their_mean_size": 4.3}, "ωB97M-V against CCSD(T)-corrected": {"on_each_member's_sign": {"agree": 3, "disagree": 0}, "on_each_pair's_order": {"agree": 3, "disagree": 0}, "mean_difference": -0.08, "mean_absolute_difference_as_percent_of_the_mean_size": 16.7, "mean_absolute_difference_in_changes_between_members_as_percent_of_their_mean_size": 0.0}}}]}